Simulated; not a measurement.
{"material": "I-42d CuGaSe₂(110) on P2₁/m ZrSe₃(001)", "family": "junctions of semiconductors and insulators", "design": {"substrate": "ZrSe3", "film": "CuGaSe2", "fit": 1}, "method": "One abrupt interface between two stoichiometric slabs in vacuum, at 0 K, with the film strained to the substrate. Indices are on the axes of each space group's standard setting. Each crystal was relaxed beforehand in r²SCAN+rVV10 in VASP. The learned potential PET-MAD ranked its faces and endings, and with D3 chose the arrangement, and but for magnetic metals and some other magnets set the film's thinning and inner displacements and each slab's far face, which DFT holds as they are. r²SCAN+rVV10 in our DFT code (PAW, 480 eV, dipole correction) relaxed up to 6 Å on each side of the interface, and the same atoms of each slab alone, for up to three pairs of endings. The values are those of the pair with the highest work of separation less the cost of its two cuts, which is the potential's less what the bare slabs gain in DFT. Band edges are those of the unstrained bulk crystals in HSE06, plus any spin–orbit shift from r²SCAN in VASP, lined up by the atoms' potentials in each slab's middle, and followed to the interface along any field there.", "check_against_measurements": {"summary": "The valence offsets were compared with published measurements on 103 pairs, whatever face was measured, and the conduction offsets on 40, many of them derived from measured gaps. They were 0.91 and 0.93 eV off (root mean square). Half of the valence offsets were within 0.38 eV, but 19 missed by over 1 eV, and the worst by 3.9 eV. Sorted afterwards, those with a face that is said to be made neutral by a partly filled plane, or with a warning of a field, did no better than predicting no change, and those with a gap of over 6 eV were about 1.2 eV off. The work and the dipole are unchecked. About a fifth of the library was added after this comparison: most of its magnets, ordered alloys and semimetals, every crystal of over 24 atoms, and those with Pr, Nd or a noble gas.", "properties": {"valence offset": {"bar": "missed, with a mean error in a change of 0.92 eV, against a bar of 0.35 and 1.76 for predicting no change", "least_change_taken_as_resolved": "0.95 eV"}, "conduction offset": {"bar": "missed, with a mean error in a change of 0.70 eV, against a bar of 0.35 and 1.42 for predicting no change", "least_change_taken_as_resolved": "0.95 eV"}}}, "known_limit": "Our DFT code often warns that a k-mesh, which is shifted off Γ, lacks the crystal's symmetry. For 107 bulk crystals with that warning, the HSE06 gaps were within 0.1 eV of VASP's. Its effect on the slabs is untested.", "warnings": ["Nothing tests how far the two crystals would react in time, or whether this interface could be grown. Other faces, endings or oxygen contents can give very different values."], "caution": "Some of these results are doubtful; see the notes after them.", "substrate": {"formula": "ZrSe3", "space_group": "P2_1/m", "lattice_lengths_A": [5.418, 3.761, 9.544], "face": "(001)", "cells_in_the_ending": 1, "outer_planes_before_relaxing": "Se₂, Zr at 1.7 Å, Se at 2.6 Å", "on_the_relaxed_bare_face": "each element's outermost atom lies at a depth of 0.0 Å for Se and 1.6 Å for Zr", "hse06_gap_eV": 0.95, "r2scan_rvv10_gap_without_spin_orbit_coupling_eV": 0.56, "spin_orbit_coupling_included": true, "bare_ionisation_energy_eV": 5.7, "bare_electron_affinity_eV": 4.75}, "film": {"formula": "CuGaSe2", "space_group": "I-42d", "lattice_lengths_A": [5.594, 5.594, 11.04], "face": "(110)", "cells_in_the_ending": 1, "outer_planes_before_relaxing": "CuGaSe₂, CuGaSe₂ at 2.0 Å", "on_the_relaxed_bare_face": "each element's outermost atom lies at a depth of 0.0 Å for Se, 1.0 Å for Ga and 1.1 Å for Cu", "note": "The lattice lengths are the unstrained crystal's, and the bare levels the strained film's.", "hse06_gap_eV": 1.36, "r2scan_rvv10_gap_without_spin_orbit_coupling_eV": 0.59, "spin_orbit_coupling_included": true, "bare_ionisation_energy_eV": 5.58, "bare_electron_affinity_eV": 4.22}, "fit": "1 cell of CuGaSe₂(110) on 2 of ZrSe₃(001), with [1-11] along [1-10], in 40.8 Å² and 96 atoms; the film is strained by −1.9% and −4.9% in the plane and +2.6% along its normal", "values": {"valence_offset_eV": 0.03, "conduction_offset_eV": 0.45, "work_of_separation_J_per_m2": 0.25, "shortest_distance_across_A": 2.86, "interface_dipole_eV": -0.08, "alignment": "between types I and II, as the two valence edges are nearly level"}, "standard_errors": {}, "definitions": {"valence_offset_eV": "The film's valence edge less the substrate's.", "conduction_offset_eV": "The film's conduction edge less the substrate's.", "work_of_separation_J_per_m2": "The energy to part the interface into two relaxed slabs, with the film still strained.", "shortest_distance_across_A": "The shortest distance between an atom of the substrate and one of the film.", "interface_dipole_eV": "How far joining raises the film's levels against the substrate's, from where a common vacuum level puts them."}, "search": ["the learned potential PET-MAD, with D3's dispersion, relaxed 32 placings, and has a work of separation of 0.34 J/m² for this one", "ZrSe₃ ends, before relaxing and in one cell of its face, in Se₂, Zr at 1.7 Å, Se at 2.6 Å", "CuGaSe₂ ends, before relaxing and in one cell of its face, in CuGaSe₂, CuGaSe₂ at 2.0 Å"], "other_endings": [], "bonding": "shortest distance across 2.86 Å (Ga–Se, the film's atom first); contacts within 1.17 times their covalent radii and 0.7 Å of both atoms' shortest: Cu–Se 2.5 per nm² at 2.87 Å", "structure": {"cell_A": [[3.761, 5.418, 0.0], [-3.761, 5.418, 0.0], [0.0, 0.0, 64.0]], "symbols": "Se Se Zr Se Se Zr Se Se Se Se Zr Se Se Zr Se Se Se Se Zr Se Se Zr Se Se Se Se Zr Se Se Zr Se Se Se Se Zr Se Se Zr Se Se Se Se Zr Se Se Zr Se Se Se Cu Ga Se Se Cu Ga Se Se Cu Ga Se Se Cu Ga Se Se Cu Ga Se Se Cu Ga Se Se Cu Ga Se Se Cu Ga Se Se Cu Ga Se Se Cu Ga Se Se Cu Ga Se Se Cu Ga Se", "substrate_atoms": 48, "positions_from_the_learned_potential_A": [[0.94, 5.23, 6.72], [0.93, 2.16, 6.74], [-0.94, 6.4, 8.36], [-0.94, 9.11, 9.35], [-2.82, 6.4, 10.35], [0.94, 3.69, 11.33], [-0.94, 7.91, 12.94], [2.82, 4.84, 12.99], [-2.82, 6.47, 16.17], [0.94, 3.41, 16.23], [-0.94, 7.63, 17.83], [2.82, 4.92, 18.81], [0.94, 2.21, 19.82], [0.94, 4.92, 20.8], [-0.94, 9.14, 22.4], [-0.94, 6.08, 22.46], [0.94, 2.29, 25.64], [0.94, 4.64, 25.69], [-0.94, 8.86, 27.3], [-0.94, 6.14, 28.29], [0.95, 3.44, 29.29], [-2.84, 6.14, 30.26], [2.82, 5.11, 32.1], [-0.94, 7.41, 31.73], [-2.82, 5.23, 6.72], [0.93, 7.57, 6.74], [2.82, 6.4, 8.36], [-0.94, 3.69, 9.35], [0.94, 6.4, 10.35], [0.94, 9.11, 11.33], [-0.94, 2.49, 12.94], [-0.94, 4.84, 12.99], [0.94, 6.47, 16.17], [0.94, 8.83, 16.23], [-0.94, 2.21, 17.83], [-0.94, 4.92, 18.81], [0.94, 7.63, 19.82], [-2.82, 4.92, 20.8], [-0.94, 3.72, 22.4], [2.82, 6.08, 22.46], [0.94, 7.71, 25.64], [-2.82, 4.64, 25.69], [-0.94, 3.45, 27.3], [2.82, 6.15, 28.28], [0.94, 8.86, 29.3], [0.96, 6.14, 30.26], [-0.94, 5.08, 32.1], [-0.95, 2.02, 31.71], [2.84, 5.66, 56.88], [0.89, 6.82, 56.2], [-2.66, 6.72, 56.27], [-0.85, 5.77, 57.28], [1.04, 8.6, 54.75], [-0.94, 4.85, 55.08], [2.78, 4.46, 54.81], [0.82, 3.13, 54.78], [-0.93, 5.83, 52.83], [0.96, 1.85, 52.77], [0.99, 7.25, 52.77], [2.86, 5.8, 52.78], [0.99, 3.12, 50.77], [2.84, 4.58, 50.76], [-0.92, 4.54, 50.76], [0.93, 8.54, 50.75], [2.81, 5.83, 48.74], [0.96, 7.29, 48.73], [0.96, 1.83, 48.73], [-0.89, 5.83, 48.72], [0.99, 8.54, 46.71], [-0.92, 4.58, 46.7], [2.84, 4.54, 46.7], [0.93, 3.13, 46.69], [-0.95, 5.83, 44.68], [0.96, 1.87, 44.68], [0.96, 7.25, 44.67], [2.87, 5.83, 44.66], [0.99, 3.12, 42.65], [2.84, 4.58, 42.64], [-0.92, 4.54, 42.65], [0.93, 8.54, 42.64], [2.81, 5.83, 40.62], [0.96, 7.29, 40.62], [0.96, 1.83, 40.61], [-0.89, 5.83, 40.6], [0.98, 8.54, 38.61], [-0.94, 4.6, 38.56], [2.85, 4.55, 38.58], [0.93, 3.15, 38.61], [-0.98, 5.84, 36.55], [0.98, 2.01, 36.54], [0.94, 7.25, 36.56], [2.9, 5.89, 36.59], [1.0, 2.94, 34.41], [2.77, 4.37, 34.82], [-0.83, 4.3, 34.7], [0.93, 8.45, 34.52]], "relaxed_positions_A": [[0.94, 5.23, 6.72], [0.93, 2.16, 6.74], [-0.94, 6.4, 8.36], [-0.94, 9.11, 9.35], [-2.82, 6.4, 10.35], [0.94, 3.69, 11.33], [-0.94, 7.91, 12.94], [2.82, 4.84, 12.99], [-2.82, 6.47, 16.17], [0.94, 3.41, 16.23], [-0.94, 7.63, 17.83], [2.82, 4.92, 18.81], [0.94, 2.21, 19.82], [0.94, 4.92, 20.8], [-0.94, 9.14, 22.4], [-0.94, 6.08, 22.46], [0.94, 2.29, 25.64], [0.94, 4.64, 25.69], [-0.94, 8.86, 27.3], [-0.94, 6.14, 28.28], [0.94, 3.45, 29.29], [-2.83, 6.15, 30.25], [2.83, 5.13, 32.1], [-0.93, 7.44, 31.69], [-2.82, 5.23, 6.72], [0.93, 7.57, 6.74], [2.82, 6.4, 8.36], [-0.94, 3.69, 9.35], [0.94, 6.4, 10.35], [0.94, 9.11, 11.33], [-0.94, 2.49, 12.94], [-0.94, 4.84, 12.99], [0.94, 6.47, 16.17], [0.94, 8.83, 16.23], [-0.94, 2.21, 17.83], [-0.94, 4.92, 18.81], [0.94, 7.63, 19.82], [-2.82, 4.92, 20.8], [-0.94, 3.72, 22.4], [2.82, 6.08, 22.46], [0.94, 7.71, 25.64], [-2.82, 4.64, 25.69], [-0.94, 3.45, 27.3], [2.82, 6.15, 28.27], [0.94, 8.87, 29.29], [0.96, 6.14, 30.26], [-0.94, 5.11, 32.1], [-0.94, 2.04, 31.68], [2.83, 5.66, 56.92], [0.88, 6.81, 56.25], [-2.67, 6.72, 56.32], [-0.86, 5.77, 57.33], [1.03, 8.6, 54.8], [-0.95, 4.85, 55.13], [2.77, 4.46, 54.86], [0.81, 3.13, 54.82], [-0.94, 5.83, 52.88], [0.95, 1.85, 52.82], [0.98, 7.25, 52.82], [2.85, 5.79, 52.82], [0.98, 3.12, 50.82], [2.83, 4.58, 50.8], [-0.93, 4.54, 50.81], [0.92, 8.54, 50.8], [2.8, 5.83, 48.79], [0.95, 7.29, 48.78], [0.95, 1.83, 48.78], [-0.9, 5.83, 48.77], [0.98, 8.54, 46.76], [-0.93, 4.58, 46.75], [2.83, 4.54, 46.75], [0.92, 3.13, 46.74], [-0.96, 5.83, 44.73], [0.95, 1.87, 44.72], [0.95, 7.25, 44.72], [2.86, 5.83, 44.71], [0.98, 3.12, 42.7], [2.83, 4.58, 42.69], [-0.93, 4.54, 42.69], [0.92, 8.54, 42.68], [2.8, 5.83, 40.67], [0.95, 7.29, 40.67], [0.95, 1.83, 40.66], [-0.9, 5.83, 40.65], [0.96, 8.53, 38.66], [-0.94, 4.57, 38.63], [2.83, 4.56, 38.63], [0.93, 3.13, 38.63], [-0.99, 5.83, 36.62], [0.95, 1.96, 36.57], [0.92, 7.25, 36.61], [2.87, 5.87, 36.62], [1.01, 2.92, 34.44], [2.79, 4.34, 34.86], [-0.82, 4.25, 34.83], [0.94, 8.42, 34.54]], "largest_force_eV_per_A": 0.023}, "notes_on_the_results": {"warnings": ["The joined cell has next to no gap in r²SCAN, so the offsets depend on how the states there are filled."]}, "run_times": ["structure search with the learned potential PET-MAD and D3 (96 atoms): 154 s on 16 vCPUs (AMD EPYC).", "r²SCAN+rVV10 potentials and edges of a bulk crystal in our DFT code, 2 runs (8 atoms): 7 to 10 s each on 16 vCPUs (AMD EPYC).", "HSE06 band edges of a bulk crystal in our DFT code, 2 runs (8 atoms): 9 to 14 s each on 16 vCPUs (AMD EPYC).", "r²SCAN+rVV10 relaxation of a slab in our DFT code, 3 runs (48 to 96 atoms): 128 to 622 s each on 16 vCPUs (AMD EPYC, Intel Xeon).", "r²SCAN+rVV10 single point of a slab in our DFT code, 3 runs (48 to 96 atoms): 29 to 219 s each on 16 vCPUs (AMD EPYC, Intel Xeon)."]}